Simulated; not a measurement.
{"formula": "Nb15Mo", "space_group": "Cmmm", "property": "orbital make-up of the electronic states", "method": {"name": "r²SCAN, with Löwdin's projections of the states", "program": "our DFT code", "known_error": "In our tests on 61 crystals, our DFT code and VASP agreed within 0.05 eV on a centre and 1 point on a share nine times in ten, but another choice of orbitals often changes a share by 10 to 60% of itself, and typically moves a centre by 0.1 eV, or by 0.3 for an early metal's d and 0.7 for a metal's p."}, "notes": ["Our DFT code projects the states on free atoms' orbitals, made orthogonal by Löwdin's method, and our own script averages over energy, so counts and shares are approximate.", "A shell's centre is the mean energy of the middle 80% of its filled states, over all its element's atoms, and its marks are the means around their 10% and 90% points. Its count includes its share of the bonds, so a formally empty shell has one too.", "Energies are from the Fermi level, and states are counted down to −17 eV. A shell may have gaps between its marks, so its centre is a mean and needn't be a level. Weight in a distant band can pull a mark far out, and the centre too.", "Densities of states are of both spins, and are converged to about 5%, except beside narrow peaks and in dips. Those at the Fermi level are averaged over about 0.1 eV, so beside a steep edge they take in its tail.", "The rest of the states lies in shells that aren't named, such as most elements' outer s, or in no orbital, as between the atoms. Most metals' empty p shells aren't projected on, so their neighbours' counts and shares take in part of that weight."], "structure": {"cell": {"a": 6.582, "b": 9.315, "c": 9.313}, "sites": [["Nb", "2a", 0, 0, 0], ["Nb", "2b", 0.5, 0, 0], ["Nb", "2c", 0.5, 0, 0.5], ["Nb", "4e", 0.25, 0.25, 0], ["Nb", "4f", 0.25, 0.25, 0.5], ["Nb", "8n", 0, 0.2511, 0.2486], ["Nb", "8o", 0.2463, 0, 0.2564], ["Mo", "2d", 0, 0, 0.5]], "relaxed_in": "r²SCAN", "starting_structure": "a guess, made by putting other elements into another crystal's structure, and relaxing or resizing it with learned potentials"}, "values": {"filled_shells": {"Nb 4d": {"electrons_per_atom": 4.2, "centre_eV": -1.68, "lower_mark_eV": -3.3, "upper_mark_eV": -0.3}, "Mo 4d": {"electrons_per_atom": 5.3, "centre_eV": -1.86, "lower_mark_eV": -3.4, "upper_mark_eV": -0.5}}, "states_at_the_fermi_level_per_eV_per_atom": 1.3, "mean_states_per_eV_per_atom_in_ranges_from_the_fermi_level": {"−1.5 to 0 eV": 1.45, "−0.3 to 0 eV": 1.61, "0 to 0.3 eV": 1.11, "0 to 1.5 eV": 0.62}, "shares_at_the_fermi_level_percent": {"Nb 4d": 82, "Mo 4d": 4, "the rest": 14}, "states_at_the_fermi_level_per_eV_per_atom_of_its_element": {"Nb 4d": 1.14, "Mo 4d": 0.76}}, "ground_state": {"method": "r²SCAN", "program": "our DFT code", "energy_above_hull_meV_per_atom": 6, "magnetic_order": "none"}, "notes_on_the_results": {"notes": ["Within 1.5 eV of the Fermi level the density of states, per eV and atom and averaged over about 0.1 eV, is highest (1.97) at the lower end of that range. Within 1.5 eV of the Fermi level it is lowest (0.38) at +0.95 eV."]}, "run_times": {"this_property": ["Our DFT code, r²SCAN single point with density of states (16 atoms, 196 k-points, 1,008-point k-mesh for the density of states): 52 s on 16 vCPUs (AMD EPYC)."]}}